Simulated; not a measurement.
{"material": "Pm-3m YbIn(110) on P3₁21 Te(10-10)", "family": "metals on semiconductors and insulators", "design": {"substrate": "Te", "film": "YbIn", "fit": 1}, "method": "Our DFT code. r²SCAN+rVV10 with PAW at 480 eV and a dipole correction, on two stoichiometric slabs that meet at one interface, in vacuum. A metal's slab is about 12 Å thick, and another's about 18 to 22 Å, or less in the densest crystals. The learned potential PET-MAD, with D3, thins the strained film, relaxes each slab's far face, and searches the placings of a few stored endings. It moves a magnetic metal, and some other magnets, only as a whole, and those thin as a usual metal does. For up to three pairs of endings, DFT then relaxes up to 6 Å on each side of the interface, with the rest of the film rigid, and the same atoms of each slab alone. The values are those of the pair with the highest work of separation less the cost of its two cuts, which is the potential's less what the bare slabs gain in DFT. Band edges are the unstrained bulk crystals' in HSE06, plus spin–orbit shifts from r²SCAN in VASP where an element is as heavy as Cu (in a magnet, only with Se, Br, Te or I). They are lined up by the atoms' potentials in each slab's middle, and followed to the interface along any field there. Where a metal's carriers enter r²SCAN's own bands, they are read just behind the relaxed atoms. The crystals were relaxed once beforehand in VASP's r²SCAN+rVV10, and PET-MAD ranked their faces.", "check_against_measurements": {"summary": "The barriers were compared with published measurements on 249 pairs, whatever face was measured and with a pair's two barriers related by its measured gap, and were 0.45 eV off for electrons and 0.53 for holes (root mean square), with the largest misses on wide gaps. Their differences between two substrates under one metal beat predicting none, though for electrons only narrowly without the gaps of over 5 eV, but those between two metals on one substrate didn't: they were 0.44 eV off against 0.38, though 70% of those measured at 0.2 eV or more had the right sign. The works were compared with those of 62 pairs, mostly from liquid drops on ceramics or glass and then raised by 28% (the median by which the solid metals' calculated surface energies exceed their liquids' measured surface tensions), and were 0.76 J/m² too high on average, most of all on nitrides, SiC and diamond, and their differences were worse than predicting none (1.04 against 0.54 J/m²). The dipole is unchecked. Where two metals' barriers were calculated to differ by 0.65 eV or more, the measured difference was typically a third of that, so a ranking of metals is the calculation's, and may not hold in real contacts. The 25 electron barriers that were calculated at 0.6 eV or less, with 1.5 eV or more for holes, were 0.5 eV too low on average. About a fifth of the library was added after this comparison: most of its magnets, ordered alloys and semimetals, every crystal of over 24 atoms, and those with Pr, Nd or a noble gas. Eleven electron barriers with those metals, seven of them Cr's, were then 0.77 eV off, or 0.43 without Cr on BN, which was 2.2 eV too low. Three more were stopped unfinished.", "properties": {"electron barrier": {"bar": "missed, with an error in a change of substrate of 0.63 eV, against a bar of 0.40 and 1.31 for predicting no change", "least_change_taken_as_resolved": "0.65 eV"}, "hole barrier": {"bar": "missed, with an error in a change of substrate of 0.80 eV, against a bar of 0.40 and 1.71 for predicting no change", "least_change_taken_as_resolved": "0.8 eV"}}, "failed": {"a barrier's change between two metals on one substrate": "an error of 0.44 eV, against a bar of 0.40 and 0.38 for predicting no change", "work of separation": "an error in a change of 1.04 J/m², against a bar of 0.45 and 0.54 for predicting no change"}}, "known_limit": "Against measurements of liquid metals on crystals with a gap, this method's works of separation did worse than predicting no change. They are those of ideal, clean faces, and can be many times the measured ones, above all on diamond, SiC and nitrides.", "no_result": "In the learned potential PET-MAD the two crystals' atoms mix at once, so the search found no abrupt interface.", "run_times": ["HSE06 band edges of a bulk crystal in our DFT code (3 atoms): 7 s on 16 vCPUs (AMD EPYC).", "r²SCAN+rVV10 potentials and edges of a bulk crystal in our DFT code (3 atoms): 4 s on 16 vCPUs (AMD EPYC)."]}